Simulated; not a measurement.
{"material": "P-4m2 InGaSb₂(001) [zincblende (100)] on I4/mmm K₂HgO₂(001)", "family": "junctions of semiconductors and insulators", "design": {"substrate": "K2HgO2", "film": "InGaSb2", "fit": 1}, "method": "One abrupt interface between two stoichiometric slabs in vacuum, at 0 K, with the film strained to the substrate. Indices are on the axes of each space group's standard setting. Each crystal was relaxed beforehand in r²SCAN+rVV10 in VASP. The learned potential PET-MAD ranked its faces and endings, and with D3 chose the arrangement, and but for magnetic metals and some other magnets set the film's thinning and inner displacements and each slab's far face, which DFT holds as they are. r²SCAN+rVV10 in our DFT code (PAW, 480 eV, dipole correction) relaxed up to 6 Å on each side of the interface, and the same atoms of each slab alone, for up to three pairs of endings. The values are those of the pair with the highest work of separation less the cost of its two cuts, which is the potential's less what the bare slabs gain in DFT. Band edges are those of the unstrained bulk crystals in HSE06, plus any spin–orbit shift from r²SCAN in VASP, lined up by the atoms' potentials in each slab's middle, and followed to the interface along any field there.", "check_against_measurements": {"summary": "The valence offsets were compared with published measurements on 103 pairs, whatever face was measured, and the conduction offsets on 40, many of them derived from measured gaps. They were 0.91 and 0.93 eV off (root mean square). Half of the valence offsets were within 0.38 eV, but 19 missed by over 1 eV, and the worst by 3.9 eV. Sorted afterwards, those with a face that is said to be made neutral by a partly filled plane, or with a warning of a field, did no better than predicting no change, and those with a gap of over 6 eV were about 1.2 eV off. The work and the dipole are unchecked. About a fifth of the library was added after this comparison: most of its magnets, ordered alloys and semimetals, every crystal of over 24 atoms, and those with Pr, Nd or a noble gas.", "properties": {"valence offset": {"bar": "missed, with a mean error in a change of 0.92 eV, against a bar of 0.35 and 1.76 for predicting no change", "least_change_taken_as_resolved": "0.95 eV"}, "conduction offset": {"bar": "missed, with a mean error in a change of 0.70 eV, against a bar of 0.35 and 1.42 for predicting no change", "least_change_taken_as_resolved": "0.95 eV"}}}, "warnings": ["Under this face, InGaSb₂'s ordered cell has planes with unlike shares of In and Ga, where a random alloy's are alike. So its bare levels and the values belong to this ordering and ending, and needn't be the alloy's.", "InGaSb₂ is a small ordered cell, which stands for a crystal whose mixed atoms are usually disordered. Its gap and band edges may differ from a random one's by a few tenths of an eV.", "Nothing tests how far the two crystals would react in time, or whether this interface could be grown. Other faces, endings or oxygen contents can give very different values."], "caution": "Some of these results are doubtful; see the notes after them.", "substrate": {"formula": "K2HgO2", "space_group": "I4/mmm", "lattice_lengths_A": [3.856, 3.856, 13.988], "face": "(001)", "cells_in_the_ending": 1, "outer_planes_before_relaxing": "K, O at 0.4 Å, Hg at 2.4 Å", "on_the_relaxed_bare_face": "each element's outermost atom lies at a depth of 0.0 Å for K, 0.4 Å for O and 2.4 Å for Hg", "hse06_gap_eV": 3.29, "r2scan_rvv10_gap_without_spin_orbit_coupling_eV": 2.36, "spin_orbit_coupling_included": true, "bare_ionisation_energy_eV": 3.84, "bare_electron_affinity_eV": 0.56}, "film": {"formula": "InGaSb2", "space_group": "P-4m2", "lattice_lengths_A": [4.445, 4.445, 6.388], "face": "(001)", "cells_in_the_ending": 2, "outer_planes_before_relaxing": "In, Sb₂ at 1.7 Å", "on_the_relaxed_bare_face": "each element's outermost atom lies at a depth of 0.0 Å for In, 0.2 Å for Sb and 1.8 Å for Ga", "note": "The lattice lengths are the unstrained crystal's, and the bare levels the strained film's.", "hse06_gap_eV": 0.11, "r2scan_rvv10_gap_without_spin_orbit_coupling_eV": 0.06, "spin_orbit_coupling_included": true, "bare_ionisation_energy_eV": 4.11, "bare_electron_affinity_eV": 3.99}, "fit": "4 cells of InGaSb₂(001) on 5 of K₂HgO₂(001), with [010] along [2-10], in 74.3 Å² and 139 atoms; the film is strained by −3.0% and −3.0% in the plane and +3.1% along its normal", "values": {"valence_offset_eV": 2.78, "conduction_offset_eV": -0.39, "work_of_separation_J_per_m2": 0.51, "shortest_distance_across_A": 2.19, "interface_dipole_eV": 3.04, "alignment": "straddling (type I), with the lower conduction edge in InGaSb₂ and the higher valence edge in InGaSb₂"}, "standard_errors": {}, "definitions": {"valence_offset_eV": "The film's valence edge less the substrate's.", "conduction_offset_eV": "The film's conduction edge less the substrate's.", "work_of_separation_J_per_m2": "The energy to part the interface into two relaxed slabs, with the film still strained.", "shortest_distance_across_A": "The shortest distance between an atom of the substrate and one of the film.", "interface_dipole_eV": "How far joining raises the film's levels against the substrate's, from where a common vacuum level puts them."}, "search": ["the learned potential PET-MAD, with D3's dispersion, relaxed 32 placings of 2 pairs of endings, and has a work of separation of 0.58 J/m² for this one", "K₂HgO₂ ends, before relaxing and in one cell of its face, in K, O at 0.4 Å, Hg at 2.4 Å", "InGaSb₂(001) is made neutral by a partly filled outer plane, and ends, before relaxing and in 2 cells of its face, in In, Sb₂ at 1.7 Å", "InGaSb₂'s indices are on its ordered cell's axes, and its (001) is the (100) face of its parent zincblende"], "other_endings": ["in the same DFT with InGaSb₂ ending in Ga, Sb₂ at 1.5 Å, which ranks 0.27 J/m² behind: valence offset +0.58 eV, conduction offset −2.60 eV, dipole +1.00 eV and work of separation 0.20 J/m², with a bare ionisation energy of 4.26 eV for InGaSb₂ and Sb–K nearest across (its joined cell's furthest atom, of Ga, moved 1.43 Å; less sure, for charge in r²SCAN's own bands, a rearranged joined cell and a rearranged bare slab)"], "bonding": "shortest distance across 2.19 Å (In–O, the film's atom first); contacts within 1.17 times their covalent radii and 0.7 Å of both atoms' shortest: In–O 2.7 per nm² at 2.19–2.23 Å, Sb–K 8.1 per nm² at 3.33–3.83 Å", "structure": {"cell_A": [[3.856, 7.712, 0.0], [-7.712, 3.856, 0.0], [0.0, 0.0, 60.48]], "symbols": "K O Hg O K K O Hg O K K O Hg O K K O Hg O K K O Hg O K K O Hg O K K O Hg O K K O Hg O K K O Hg O K K O Hg O K K O Hg O K K O Hg O K K O Hg O K K O Hg O K K O Hg O K In Sb Sb Ga Ga Sb Sb In In Sb Sb Ga Ga Sb Sb In In Sb Sb Ga Ga Sb Sb In In Sb Sb Ga Ga Sb Sb In In Sb Sb Ga Ga Sb Sb In In Sb Sb Ga Ga Sb Sb In In Sb Sb Ga Ga Sb Sb In In Sb Sb Ga Ga Sb Sb In", "substrate_atoms": 75, "positions_from_the_learned_potential_A": [[-1.92, 5.79, 7.72], [0.01, 7.72, 8.15], [-3.85, 3.86, 10.12], [-3.86, 3.86, 12.09], [-1.93, 5.78, 12.48], [-3.86, 3.86, 14.72], [-1.93, 5.78, 15.11], [-1.93, 5.78, 17.09], [-1.93, 5.78, 19.08], [-3.86, 3.86, 19.47], [-1.93, 5.78, 21.71], [0.02, 7.69, 22.47], [-3.96, 3.89, 24.43], [-3.97, 3.81, 26.46], [-1.98, 5.78, 26.45], [-1.92, 9.64, 7.72], [-3.85, 3.86, 8.15], [-3.85, 7.71, 10.12], [-3.86, 7.71, 12.09], [-1.93, 9.64, 12.48], [-3.86, 7.71, 14.72], [-1.93, 9.64, 15.11], [-1.93, 9.64, 17.09], [-1.93, 9.64, 19.08], [-3.86, 7.71, 19.47], [-1.93, 9.64, 21.71], [-3.87, 3.88, 22.47], [-3.9, 7.63, 23.94], [-3.93, 7.52, 25.89], [-2.17, 9.51, 26.39], [-5.78, 5.79, 7.72], [-3.85, 7.72, 8.15], [-7.71, 3.86, 10.12], [3.85, 7.71, 12.09], [-5.78, 5.78, 12.48], [0.0, 0.0, 14.72], [-5.78, 5.78, 15.11], [-5.78, 5.78, 17.09], [-5.78, 5.78, 19.08], [0.0, 0.0, 19.47], [-5.78, 5.78, 21.71], [-3.83, 7.72, 21.97], [-0.01, 0.0, 23.99], [3.83, 7.71, 25.96], [-6.12, 6.02, 26.61], [1.93, 5.79, 7.72], [-7.7, 3.86, 8.15], [0.0, 3.86, 10.12], [-0.01, 3.86, 12.09], [1.93, 5.78, 12.48], [-0.0, 3.86, 14.72], [1.93, 5.78, 15.11], [1.93, 5.78, 17.09], [1.93, 5.78, 19.08], [-0.0, 3.86, 19.47], [1.93, 5.78, 21.71], [-7.71, 3.86, 22.02], [-0.01, 3.94, 23.93], [-0.05, 4.05, 25.88], [2.16, 5.6, 26.59], [-1.92, 1.93, 7.72], [0.01, 3.86, 8.15], [0.0, 7.71, 10.12], [-0.01, 7.71, 12.09], [-1.93, 1.93, 12.48], [-0.0, 7.71, 14.72], [-1.93, 1.93, 15.11], [-1.93, 1.93, 17.09], [-1.93, 1.93, 19.08], [-0.0, 7.71, 19.47], [-1.93, 1.93, 21.71], [-0.01, 3.85, 21.96], [0.06, 7.66, 24.44], [0.01, 7.72, 26.46], [-1.77, 2.02, 26.42], [-0.82, 2.58, 52.76], [-3.19, 3.77, 52.45], [-6.15, 5.26, 52.45], [-1.78, 5.48, 50.88], [-5.64, 7.41, 50.87], [-1.79, 10.28, 49.31], [-3.69, 6.47, 49.31], [-0.82, 2.59, 47.55], [-4.68, 4.52, 47.55], [-2.75, 3.56, 45.79], [-6.61, 5.49, 45.79], [-1.78, 5.49, 44.26], [-5.63, 7.41, 44.26], [-1.78, 10.3, 42.73], [-3.71, 6.45, 42.73], [-0.82, 2.59, 40.97], [-4.68, 4.52, 40.97], [-2.75, 3.56, 39.21], [-6.61, 5.49, 39.21], [-1.78, 5.49, 37.68], [-5.63, 7.41, 37.68], [-1.78, 10.3, 36.15], [-3.71, 6.45, 36.15], [-0.82, 2.59, 34.38], [-4.68, 4.52, 34.38], [-2.7, 3.7, 32.69], [-6.6, 5.45, 32.57], [-1.85, 5.6, 31.06], [-5.82, 7.43, 30.91], [-1.74, 9.71, 29.69], [-3.65, 6.75, 29.43], [-4.18, 4.1, 28.54], [-2.75, 8.36, 52.76], [2.6, 5.7, 52.45], [-0.37, 7.19, 52.45], [-3.71, 11.26, 50.88], [0.15, 9.34, 50.87], [0.14, 4.49, 49.31], [2.09, 8.4, 49.31], [-2.75, 8.38, 47.55], [1.11, 6.45, 47.55], [-4.68, 9.34, 45.79], [-0.82, 7.42, 45.79], [-3.71, 11.27, 44.26], [0.15, 9.34, 44.26], [0.15, 4.52, 42.73], [2.08, 8.38, 42.73], [-2.75, 8.38, 40.97], [1.11, 6.45, 40.97], [-4.68, 9.34, 39.21], [-0.82, 7.42, 39.21], [-3.71, 11.27, 37.68], [0.15, 9.34, 37.68], [0.15, 4.52, 36.15], [2.08, 8.38, 36.15], [-2.75, 8.38, 34.38], [1.11, 6.45, 34.38], [-4.75, 9.24, 32.6], [-0.78, 7.44, 32.66], [-3.7, 11.13, 31.1], [0.39, 9.37, 31.28], [-0.19, 4.49, 29.34], [-1.45, 1.11, 29.63], [0.21, 7.35, 28.58]], "relaxed_positions_A": [[-1.92, 5.79, 7.72], [0.01, 7.72, 8.15], [-3.85, 3.86, 10.12], [-3.86, 3.86, 12.09], [-1.93, 5.78, 12.48], [-3.86, 3.86, 14.72], [-1.93, 5.78, 15.11], [-1.93, 5.78, 17.09], [-1.93, 5.78, 19.08], [-3.86, 3.86, 19.47], [-1.93, 5.78, 21.71], [0.01, 7.69, 22.41], [-3.92, 3.89, 24.4], [-3.95, 3.83, 26.42], [-1.96, 5.8, 26.42], [-1.92, 9.64, 7.72], [-3.85, 3.86, 8.15], [-3.85, 7.71, 10.12], [-3.86, 7.71, 12.09], [-1.93, 9.64, 12.48], [-3.86, 7.71, 14.72], [-1.93, 9.64, 15.11], [-1.93, 9.64, 17.09], [-1.93, 9.64, 19.08], [-3.86, 7.71, 19.47], [-1.93, 9.64, 21.71], [-3.87, 3.88, 22.43], [-3.9, 7.64, 23.92], [-3.92, 7.56, 25.86], [-2.13, 9.56, 26.38], [-5.78, 5.79, 7.72], [-3.85, 7.72, 8.15], [-7.71, 3.86, 10.12], [3.85, 7.71, 12.09], [-5.78, 5.78, 12.48], [0.0, 0.0, 14.72], [-5.78, 5.78, 15.11], [-5.78, 5.78, 17.09], [-5.78, 5.78, 19.08], [0.0, 0.0, 19.47], [-5.78, 5.78, 21.71], [-3.84, 7.72, 21.96], [-0.0, 0.01, 23.96], [3.85, 7.72, 25.92], [-6.06, 5.98, 26.65], [1.93, 5.79, 7.72], [-7.7, 3.86, 8.15], [0.0, 3.86, 10.12], [-0.01, 3.86, 12.09], [1.93, 5.78, 12.48], [0.0, 3.86, 14.72], [1.93, 5.78, 15.11], [1.93, 5.78, 17.09], [1.93, 5.78, 19.08], [0.0, 3.86, 19.47], [1.93, 5.78, 21.71], [-7.71, 3.86, 22.0], [-0.0, 3.92, 23.91], [-0.02, 4.02, 25.86], [2.14, 5.63, 26.62], [-1.92, 1.93, 7.72], [0.01, 3.86, 8.15], [0.0, 7.71, 10.12], [-0.01, 7.71, 12.09], [-1.93, 1.93, 12.48], [0.0, 7.71, 14.72], [-1.93, 1.93, 15.11], [-1.93, 1.93, 17.09], [-1.93, 1.93, 19.08], [0.0, 7.71, 19.47], [-1.93, 1.93, 21.71], [-0.01, 3.84, 21.95], [0.05, 7.68, 24.38], [0.04, 7.73, 26.39], [-1.78, 2.0, 26.44], [-0.82, 2.56, 52.8], [-3.19, 3.75, 52.5], [-6.15, 5.24, 52.49], [-1.78, 5.45, 50.92], [-5.64, 7.39, 50.92], [-1.79, 10.26, 49.35], [-3.7, 6.45, 49.35], [-0.83, 2.57, 47.6], [-4.68, 4.5, 47.6], [-2.75, 3.54, 45.83], [-6.61, 5.47, 45.83], [-1.78, 5.46, 44.3], [-5.64, 7.39, 44.3], [-1.78, 10.28, 42.77], [-3.71, 6.43, 42.77], [-0.83, 2.57, 41.01], [-4.68, 4.5, 41.01], [-2.75, 3.54, 39.25], [-6.61, 5.47, 39.25], [-1.78, 5.46, 37.72], [-5.64, 7.39, 37.72], [-1.78, 10.28, 36.19], [-3.71, 6.43, 36.19], [-0.83, 2.57, 34.43], [-4.68, 4.5, 34.43], [-2.7, 3.69, 32.73], [-6.61, 5.43, 32.6], [-1.88, 5.62, 31.13], [-5.85, 7.41, 30.93], [-1.72, 9.74, 29.68], [-3.64, 6.81, 29.47], [-4.03, 4.11, 28.59], [-2.75, 8.34, 52.8], [2.59, 5.68, 52.5], [-0.37, 7.17, 52.49], [-3.71, 11.24, 50.92], [0.14, 9.31, 50.92], [0.13, 4.47, 49.35], [2.09, 8.38, 49.35], [-2.75, 8.36, 47.6], [1.1, 6.43, 47.6], [-4.68, 9.32, 45.83], [-0.82, 7.39, 45.83], [-3.71, 11.25, 44.3], [0.15, 9.32, 44.3], [0.14, 4.5, 42.77], [2.07, 8.35, 42.77], [-2.75, 8.36, 41.01], [1.1, 6.43, 41.01], [-4.68, 9.32, 39.25], [-0.82, 7.39, 39.25], [-3.71, 11.25, 37.72], [0.15, 9.32, 37.72], [0.14, 4.5, 36.19], [2.07, 8.35, 36.19], [-2.75, 8.36, 34.43], [1.1, 6.43, 34.43], [-4.76, 9.2, 32.62], [-0.78, 7.43, 32.71], [-3.71, 11.12, 31.14], [0.37, 9.36, 31.32], [-0.27, 4.47, 29.35], [-1.46, 1.07, 29.66], [0.14, 7.37, 28.6]], "largest_force_eV_per_A": 0.065}, "notes_on_the_results": {"known_limit": "Our DFT code often warns that a k-mesh, which is shifted off Γ, lacks the crystal's symmetry. For 107 bulk crystals with that warning, the HSE06 gaps were within 0.1 eV of VASP's. Its effect on the slabs is untested. ", "warnings": ["InGaSb₂'s bare levels, and so the dipole, are those of its partly filled plane, and may be far from a real surface's. So may the line-up, where the crystals hardly bond.", "r²SCAN inverts InGaSb₂'s bands, at least with spin–orbit coupling, so its shifts are those of its p and s levels at Γ, which were told apart once beforehand. Its edges are less sure for that.", "The joined cell has rearranged, moving an atom of In in InGaSb₂ by 1.5 Å, and another search could end elsewhere.", "Alone, the slab of InGaSb₂ has rearranged, moving an atom of In by 1.4 Å. Its bare levels are that slab's, and the work is measured against it."]}, "run_times": ["structure search with the learned potential PET-MAD and D3 (139 atoms): 252 s on 16 vCPUs (AMD EPYC).", "r²SCAN+rVV10 potentials and edges of a bulk crystal in our DFT code, 2 runs (4 to 5 atoms): 4 to 7 s each on 16 vCPUs (AMD EPYC).", "HSE06 band edges of a bulk crystal in our DFT code, 2 runs (4 to 5 atoms): 6 to 10 s each on 16 vCPUs (AMD EPYC).", "r²SCAN+rVV10 relaxation of a slab in our DFT code, 5 runs (64 to 139 atoms): 99 to 742 s each on 16 vCPUs (AMD EPYC, Intel Xeon).", "r²SCAN+rVV10 single point of a slab in our DFT code, 5 runs (64 to 139 atoms): 89 to 1,518 s each on 16 vCPUs (Intel Xeon)."]}